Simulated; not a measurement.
{"subject": "Segregation of Al to the (11-21)[1-100] symmetric tilt boundary of Ru (hcp)", "series": ["Guests at the (11-21)[1-100] symmetric tilt boundary of Ru (hcp), in which the guest changes", "Al at the grain boundaries of Ru (hcp), in which the boundary changes", "Al at the (11-21)[1-100] symmetric tilt boundary of hcp metals, in which the host changes"], "method": "Plane-wave PAW r²SCAN, at a cutoff of 450 eV, with no spin–orbit coupling, zero-point energy or entropy. The periodic cell has 160 sites and one guest for every 0.84 nm² of the boundary, 9.4 Å from its images. Its size is fixed, and its second boundary, whose atoms are held, is 12.9 Å away. The learned potential PET-MAD proposed forms at the boundary from 21 starts. r²SCAN relaxed 6 of those forms, mostly the likeliest to be lowest. The perfect crystal, in a cell of 96 sites, was searched likewise. The starts had the guest both on sites and in holes, and an atom that it replaces goes to the perfect crystal. A guest beside a vacancy wasn't tried, and a large one may lie lower there. Relaxations ran to 0.015 eV/Å, looser than the program's default, on 5 k-points with a Gaussian smearing of 0.25 eV. Each energy is a single point on 29 k-points, at a smearing of 0.15 eV, with a search for lower electronic states, extrapolated to no smearing. In those the program solves a few k-points and interpolates to the rest, which isn't its default, and the search's trials take a coarser mesh. The other cells' meshes are about as dense. The other methods are such single points on r²SCAN's lowest structures, scaled to their own volume of Ru: PBEsol (360 eV, lengths × 0.9954) and RPBE (360 eV, lengths × 1.0116). Neighbours are an element's atoms up to 1.25 times as far as its nearest. A segregation energy is a form's energy less that of the guest's lowest form in the perfect crystal, so a negative one means that the boundary binds it. Whether the guest would dissolve or precipitate isn't tested.", "known_errors": "In our tests on 14 cases in metals, twice the area moved the lowest segregation energy by 0.04 eV on average (6% of the mean size, and at most 0.20 eV), and the change in the work of separation by 0.05 eV on average (5% of the mean size, and at most 0.39 eV). Harder searches on other potentials found a form over 0.05 eV lower, in the bulk or at the boundary, in none of 40 random cases, and on the faces in 1 of 40.", "lab_check": "This sort missed its lab check, of segregation energies in metals. Differences between guests' enthalpies in one metal were off by 0.43 eV, or 139% of their measured size. The median of three of our higher-energy boundaries stood for a polycrystal. Ours is the lowest site's energy at 0 K, while a measurement is made hot, and averages over many sites.", "clean_boundary": {"method": "r²SCAN", "crystal": "hcp", "disorientation_deg": 35.21, "energy_J_m2": 0.995, "excess_volume_A": 0.05, "work_of_separation_J_m2": 6.13, "roomiest_hole_radius_A": 1.89, "roomiest_hole_radius_in_the_bulk_A": 1.89, "repeat_in_coincidence_cells": 1, "found_by": "A search of 2,897 trials on interatomic potentials, ranked by the learned PET-MAD, varied the grains' slide, the boundary's number of atoms and its repeat, at the crystal's composition. r²SCAN relaxed the lowest candidates, and this is the lowest of those that ended soundly, or the simplest that ties with it."}, "in_the_perfect_crystal": [{"form": "in place of Ru", "r²SCAN": {"site_without_the_guest": {"neighbours": "12 Ru at a mean 2.67 Å", "Voronoi_volume_A3": 13.5}, "guest_to_neighbours_A": {"Ru": [2.67, 2.67, 2.67, 2.67, 2.67, 2.67, 2.72, 2.72, 2.72, 2.72, 2.72, 2.72]}, "guest_Voronoi_volume_A3": 13.8, "largest_move_of_the_host_A": 0.03, "guest_Bader_charge_e": 2.05}}], "at_the_boundary": [{"form": "in place of Ru, 0.7 Å from the plane", "such_places_per_nm2": 9.55, "r²SCAN": {"site_without_the_guest": {"neighbours": "12 Ru at a mean 2.71 Å", "Voronoi_volume_A3": 13.7}, "guest_to_neighbours_A": {"Ru": [2.52, 2.55, 2.58, 2.61, 2.68, 2.69, 2.69, 2.72, 2.73, 2.86, 2.94, 3.04]}, "guest_Voronoi_volume_A3": 13.9, "largest_move_of_the_host_A": 0.08, "guest_Bader_charge_e": 2.03}}, {"form": "in place of Ru, 1.3 Å from the plane (the roomiest site)", "such_places_per_nm2": 9.55, "r²SCAN": {"site_without_the_guest": {"neighbours": "12 Ru at a mean 2.70 Å", "Voronoi_volume_A3": 13.7}, "guest_to_neighbours_A": {"Ru": [2.54, 2.56, 2.57, 2.65, 2.66, 2.67, 2.71, 2.72, 2.74, 2.76, 2.94, 3.16]}, "guest_Voronoi_volume_A3": 13.9, "largest_move_of_the_host_A": 0.13, "guest_Bader_charge_e": 2.04}}, {"form": "in place of Ru, on the plane", "such_places_per_nm2": 4.77, "r²SCAN": {"site_without_the_guest": {"neighbours": "12 Ru at a mean 2.70 Å", "Voronoi_volume_A3": 13.7}, "guest_to_neighbours_A": {"Ru": [2.54, 2.54, 2.59, 2.59, 2.65, 2.65, 2.74, 2.74, 2.79, 2.79, 2.94, 2.94]}, "guest_Voronoi_volume_A3": 13.8, "largest_move_of_the_host_A": 0.09, "guest_Bader_charge_e": 2.03}}, {"form": "in place of Ru, 1.9 Å from the plane", "such_places_per_nm2": 9.55, "r²SCAN": {"site_without_the_guest": {"neighbours": "12 Ru at a mean 2.68 Å", "Voronoi_volume_A3": 13.6}, "guest_to_neighbours_A": {"Ru": [2.56, 2.62, 2.62, 2.67, 2.67, 2.67, 2.68, 2.71, 2.72, 2.74, 2.89, 2.91]}, "guest_Voronoi_volume_A3": 13.9, "largest_move_of_the_host_A": 0.21, "guest_Bader_charge_e": 2.02}}, {"form": "in place of Ru, 2.6 Å from the plane (the tightest site)", "such_places_per_nm2": 9.55, "r²SCAN": {"site_without_the_guest": {"neighbours": "12 Ru at a mean 2.67 Å", "Voronoi_volume_A3": 13.4}, "guest_to_neighbours_A": {"Ru": [2.64, 2.65, 2.65, 2.66, 2.66, 2.68, 2.69, 2.69, 2.73, 2.74, 2.74, 2.77]}, "guest_Voronoi_volume_A3": 13.8, "largest_move_of_the_host_A": 0.09, "guest_Bader_charge_e": 2.04}}, {"form": "in place of Ru, 3.2 Å from the plane", "such_places_per_nm2": 9.55, "r²SCAN": {"site_without_the_guest": {"neighbours": "12 Ru at a mean 2.67 Å", "Voronoi_volume_A3": 13.4}, "guest_to_neighbours_A": {"Ru": [2.63, 2.63, 2.64, 2.65, 2.67, 2.69, 2.69, 2.71, 2.72, 2.72, 2.73, 2.78]}, "guest_Voronoi_volume_A3": 13.7, "largest_move_of_the_host_A": 0.1, "guest_Bader_charge_e": 2.06}}], "cohesion": {"method": "The cell is parted at the weakest cut that was found for the clean boundary (others may be as weak) by 13 Å of vacuum, with a dipole correction, and relaxed. The change in the work of separation is the guest's energy on the faces less that in its lowest form at the boundary (Rice and Wang's measure), so a positive one strengthens it and a negative one embrittles it. This is ideal brittle parting, with no plasticity, and it matters only as far as the guest gathers there. r²SCAN relaxed 3 of the potential's forms on the faces.", "lab_check": "This sort passed its lab check, of the sign of a guest's effect on cohesion in metals. Most of those measurements are loose, and the size of the change is unchecked.", "doubts": ["Some of these results are doubtful; see the notes after them."], "with_the_guest_in_its_lowest_form_on_or_just_under_either_face": {"form": "in place of Ru, in the outermost plane of a face", "r²SCAN": {"site_without_the_guest": {"neighbours": "6 Ru at a mean 2.59 Å"}, "guest_to_neighbours_A": {"Ru": [2.56, 2.57, 2.6, 2.61, 2.63, 2.69]}, "largest_move_of_the_host_A": 0.06, "guest_Bader_charge_e": 1.45, "change_in_work_function_eV": 0.04, "segregation_energy_eV": -1.39}, "change_in_work_of_separation_eV_per_guest": {"r²SCAN": -0.81, "PBEsol": -0.97, "RPBE": -0.68}, "at_this_coverage": {"r²SCAN": {"J_m2": -0.15, "percent_of_the_clean_work": -2.5}}, "agreement": "The methods agree on the sign. In r²SCAN, PBEsol and RPBE it lowers the work of separation of the boundary. They span 0.29 eV, or 30% of the largest."}, "with_the_guest_left_where_that_cut_finds_it": "the same form", "notes_on_the_results": {"doubts": ["In r²SCAN, on the faces, the cell without the guest is magnetic, which may be an artefact."]}}, "structure": {"about": "The lowest form at the boundary, relaxed in r²SCAN, in Å, from the guest outwards. The boundary is normal to z.", "cell": [[9.367, 0.0, 0.0], [-4.684, 8.943, 0.0], [0.0, 0.0, 25.881]], "atoms": "Al 0.00 0.00 0.00; Ru -2.15 -0.02 1.33; Ru 1.40 2.02 -0.68; Ru 1.25 -2.15 0.65; Ru 2.22 -0.46 -1.29; Ru 0.24 -0.43 2.63; Ru -0.97 1.61 -1.92; Ru -1.13 2.35 0.68; Ru -0.96 -2.47 -0.61; Ru -0.15 -0.85 -2.59; Ru -2.50 -0.48 -1.31; Ru 2.57 0.00 1.42; Ru 1.09 2.02 2.00; Ru -1.25 -2.43 2.02; Ru 1.41 1.17 -3.21; Ru 1.38 -2.87 -1.94; Ru -1.26 1.61 3.27; Ru -3.29 1.99 -0.67; Ru -3.46 -2.16 0.66; Ru -0.12 4.00 -1.25; Ru 1.08 -2.85 3.28; Ru 3.71 1.60 -1.93; Ru -2.07 -0.83 3.91; Ru 3.71 -2.47 -0.64; Ru -3.59 2.03 2.00; Ru 4.60 -0.01 -0.04; Ru 2.18 -1.26 -3.86; Ru -0.94 0.77 -4.51; Ru 3.43 -2.45 2.03; Ru 0.22 4.47 1.41; Ru -0.94 -3.30 -3.21; Ru -3.27 1.18 -3.22; Ru -2.50 -1.26 -3.87; Ru 2.61 -0.83 3.92; Ru 1.06 1.20 4.56; Ru 2.19 3.63 -2.58; Ru 2.26 4.46 -0.05; Ru 3.42 1.62 3.29; Ru -0.16 3.21 -3.86; Ru -2.44 4.46 -0.06; Ru -2.49 3.64 -2.58; Ru -4.44 -0.43 2.61; Ru -2.11 4.04 2.62; Ru 4.55 -0.85 -2.55; Ru 0.28 -1.24 5.20; Ru 0.27 3.65 3.92; Ru -0.15 -1.67 -5.14; Ru -1.29 -3.28 4.56; Ru 3.75 0.77 -4.51; Ru 3.75 -3.29 -3.21; Ru -3.63 1.19 4.55; Ru 1.41 0.36 -5.80; Ru 1.41 -3.70 -4.52; Ru -1.29 0.78 5.86; Ru 2.19 2.80 -5.16; Ru -5.81 2.33 0.69; Ru -2.49 2.80 -5.16; Ru -4.79 4.02 -1.27; Ru -2.07 3.22 5.21; Ru -4.48 4.46 1.40; Ru 3.39 -3.28 4.56; Ru 2.62 3.22 5.21; Ru -3.28 0.36 -5.80; Ru 3.40 0.78 5.86; Ru -0.15 2.40 -6.43; Ru -4.41 3.65 3.92; Ru -4.84 3.21 -3.86; Ru 6.06 -2.89 -1.95; Ru 1.06 -3.69 5.86; Ru -2.07 -1.66 6.50; Ru 4.53 -1.67 -5.16; Ru 0.27 2.81 6.51; Ru 2.19 -2.07 -6.43; Ru -0.93 -0.05 -7.08; Ru -0.94 -4.11 -5.80; Ru -2.49 -2.08 -6.43; Ru 2.61 -1.66 6.51; Ru 5.77 -2.85 3.28; Ru 1.06 0.37 7.14; Ru 4.96 -1.25 5.21; Ru 3.75 -0.04 -7.08; Ru -3.63 0.37 7.14; Ru 3.75 -4.11 -5.80; Ru 0.27 -2.07 7.78; Ru -0.15 -2.48 -7.73; Ru 2.19 1.99 -7.73; Ru -6.79 4.05 2.62; Ru -1.29 -4.10 7.14; Ru -4.41 2.81 6.51; Ru -2.49 1.99 -7.73; Ru -4.83 2.40 -6.43; Ru -2.07 2.41 7.78; Ru 6.09 -3.71 -4.51; Ru 1.41 4.43 -7.08; Ru 1.42 -0.45 -8.38; Ru -1.29 -0.04 8.42; Ru 2.61 2.41 7.78; Ru 3.40 -4.10 7.14; Ru -3.27 4.43 -7.08; Ru 5.74 -3.69 5.86; Ru -3.27 -0.45 -8.38; Ru 3.39 -0.03 8.42; Ru -0.14 1.57 -9.02; Ru 0.27 1.99 9.07; Ru 4.53 -2.49 -7.73; Ru -0.93 4.02 -8.38; Ru 4.95 -2.06 7.78; Ru 1.05 4.44 8.43; Ru -2.07 -2.48 9.07; Ru 2.20 -2.90 -9.02; Ru -0.96 -0.88 -9.66; Ru 2.61 -2.48 9.07; Ru -2.48 -2.90 -9.02; Ru 1.05 -0.45 9.73; Ru -3.63 4.44 8.42; Ru -4.41 1.99 9.07; Ru -4.83 1.57 -9.02; Ru 3.73 -0.88 -9.66; Ru -3.64 -0.45 9.73; Ru 1.38 3.59 -9.66; Ru -1.30 4.02 9.73; Ru 2.24 1.18 -10.32; Ru -2.44 1.18 -10.32; Ru -2.08 1.57 10.36; Ru 0.26 -2.90 10.36; Ru 2.60 1.57 10.37; Ru -3.30 3.59 -9.66; Ru -0.10 -3.30 -10.32; Ru -5.61 4.02 -8.38; Ru 1.39 -1.28 -10.93; Ru -1.26 -0.88 11.01; Ru -0.95 3.19 -10.93; Ru -3.29 -1.28 -10.93; Ru 3.42 -0.88 11.01; Ru -0.08 0.75 -11.54; Ru 1.08 3.60 11.01; Ru 0.22 1.18 11.67; Ru 4.58 -3.30 -10.32; Ru 4.95 -2.90 10.37; Ru -5.98 4.02 9.73; Ru -3.61 3.60 11.01; Ru -2.12 -3.30 11.67; Ru 2.27 -3.73 -11.54; Ru -2.42 -3.73 -11.54; Ru 1.07 -1.28 12.28; Ru 2.57 -3.30 11.67; Ru -1.11 -1.59 -12.27; Ru -4.76 0.75 -11.54; Ru -4.46 1.18 11.67; Ru 1.23 2.89 -12.27; Ru -5.64 3.19 -10.93; Ru -1.27 3.19 12.28; Ru -3.61 -1.28 12.28; Ru 3.57 -1.59 -12.27; Ru -3.45 2.89 -12.27; Ru -2.14 0.75 12.89; Ru 2.54 0.75 12.89; Ru 0.20 -3.73 12.89; Ru -5.95 3.19 12.28; Ru 4.88 -3.73 12.89"}, "run_times": ["relaxations with the learned potential PET-MAD, which propose the guest's sites, 3 runs (96 to 160 atoms): 93 to 226 s each on 16 vCPUs (AMD EPYC, Intel Xeon).", "r²SCAN relaxation, 3 runs (96 to 97 atoms): 79 to 445 s each on 8 vCPUs (AMD EPYC).", "r²SCAN single point, with a search for lower electronic states, in the DFT code, 2 runs (96 atoms): 659 to 691 s each on 8 vCPUs (AMD EPYC).", "PBEsol stresses of the perfect crystal, for its lattice, in the DFT code (2 atoms): 13 s on 16 vCPUs (AMD EPYC).", "PBEsol single point, with a search for lower electronic states, in the DFT code, 2 runs (96 atoms): 295 to 441 s each on 8 vCPUs (AMD EPYC).", "RPBE stresses of the perfect crystal, for its lattice, in the DFT code (2 atoms): 13 s on 16 vCPUs (AMD EPYC).", "RPBE single point, with a search for lower electronic states, in the DFT code, 2 runs (96 atoms): 255 to 530 s each on 8 vCPUs (AMD EPYC).", "r²SCAN relaxation, 10 runs (160 to 161 atoms): 11 to 142 s each on one H200.", "r²SCAN relaxation, 5 runs (160 to 161 atoms): 14 to 94 s each on one H100.", "r²SCAN relaxation (160 atoms): 359 s on 16 vCPUs (AMD EPYC).", "r²SCAN single point, with a search for lower electronic states, in the DFT code, 7 runs (160 to 161 atoms): 60 to 249 s each on one H200.", "r²SCAN single point, with a search for lower electronic states, in the DFT code, 6 runs (160 atoms): 1,126 to 1,611 s each on 16 vCPUs (AMD EPYC).", "PBEsol single point, with a search for lower electronic states, in the DFT code (160 atoms): 33 s on one H100.", "PBEsol single point, with a search for lower electronic states, in the DFT code, 3 runs (160 atoms): 25 to 104 s each on one H200.", "RPBE single point, with a search for lower electronic states, in the DFT code, 3 runs (160 atoms): 27 to 53 s each on one H200.", "RPBE single point, with a search for lower electronic states, in the DFT code (160 atoms): 30 s on one H100."]}